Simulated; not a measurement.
{"material": "P-3m1 CaMg₂N₂(0001) on P-62m CaAgAs(0001)", "family": "junctions of semiconductors and insulators", "design": {"substrate": "CaAgAs", "film": "CaMg2N2", "fit": 1}, "method": "One abrupt interface between two stoichiometric slabs in vacuum, at 0 K, with the film strained to the substrate. Indices are on the axes of each space group's standard setting. Each crystal was relaxed beforehand in r²SCAN+rVV10 in VASP. The learned potential PET-MAD ranked its faces and endings, and with D3 chose the arrangement, and but for magnetic metals and some other magnets set the film's thinning and inner displacements and each slab's far face, which DFT holds as they are. r²SCAN+rVV10 in our DFT code (PAW, 480 eV, dipole correction) relaxed up to 6 Å on each side of the interface, and the same atoms of each slab alone, for up to three pairs of endings. The values are those of the pair with the highest work of separation less the cost of its two cuts, which is the potential's less what the bare slabs gain in DFT. Band edges are those of the unstrained bulk crystals in HSE06, plus any spin–orbit shift, lined up by the atoms' potentials in each slab's middle, and followed to the interface along any field there. The spin–orbit shifts of CaAgAs are HSE06's own, on that build. They're how far the whole zone's edges move, against the mean potential, when the coupling is turned on.", "check_against_measurements": {"summary": "The valence offsets were compared with published measurements on 103 pairs, whatever face was measured, and the conduction offsets on 40, many of them derived from measured gaps. They were 0.91 and 0.93 eV off (root mean square). Half of the valence offsets were within 0.38 eV, but 19 missed by over 1 eV, and the worst by 3.9 eV. Sorted afterwards, those with a face that is said to be made neutral by a partly filled plane, or with a warning of a field, did no better than predicting no change, and those with a gap of over 6 eV were about 1.2 eV off. The work and the dipole are unchecked. About a fifth of the library was added after this comparison: most of its magnets, ordered alloys and semimetals, every crystal of over 24 atoms, and those with Pr, Nd or a noble gas.", "properties": {"valence offset": {"bar": "missed, with a mean error in a change of 0.92 eV, against a bar of 0.35 and 1.76 for predicting no change", "least_change_taken_as_resolved": "0.95 eV"}, "conduction offset": {"bar": "missed, with a mean error in a change of 0.70 eV, against a bar of 0.35 and 1.42 for predicting no change", "least_change_taken_as_resolved": "0.95 eV"}}}, "warnings": ["Nothing tests how far the two crystals would react in time, or whether this interface could be grown. Other faces, endings or oxygen contents can give very different values."], "caution": "Some of these results are doubtful; see the notes after them.", "substrate": {"formula": "CaAgAs", "space_group": "P-62m", "lattice_lengths_A": [7.18, 7.18, 4.264], "face": "(0001)", "cells_in_the_ending": 2, "outer_planes_before_relaxing": "Ca₃As, Ag₆As₄ at 2.1 Å", "on_the_relaxed_bare_face": "each element's outermost atom lies at a depth of 0.0 Å for As, 0.4 Å for Ca and 2.2 Å for Ag", "hse06_gap_eV": 0.06, "r2scan_rvv10_gap_without_spin_orbit_coupling_eV": 0.1, "spin_orbit_coupling_included": true, "bare_ionisation_energy_eV": 2.36, "bare_electron_affinity_eV": 2.3}, "film": {"formula": "CaMg2N2", "space_group": "P-3m1", "lattice_lengths_A": [3.523, 3.523, 6.041], "face": "(0001)", "cells_in_the_ending": 1, "outer_planes_before_relaxing": "Mg, N at 0.6 Å, Ca at 2.2 Å", "on_the_relaxed_bare_face": "each element's outermost atom lies at a depth of 0.0 Å for Mg, 0.6 Å for N and 2.2 Å for Ca", "note": "The lattice lengths are the unstrained crystal's, and the bare levels the strained film's.", "hse06_gap_eV": 3.31, "r2scan_rvv10_gap_without_spin_orbit_coupling_eV": 2.78, "spin_orbit_coupling_included": false, "bare_ionisation_energy_eV": 4.0, "bare_electron_affinity_eV": 0.69}, "fit": "8 cells of CaMg₂N₂(0001) on 2 of CaAgAs(0001), with [11-20] along [2-1-10], in 89.3 Å² and 228 atoms; the film is strained by +1.9% and +1.9% in the plane and −1.1% along its normal", "values": {"valence_offset_eV": -1.94, "conduction_offset_eV": 1.31, "work_of_separation_J_per_m2": 0.72, "shortest_distance_across_A": 2.43, "interface_dipole_eV": -0.3, "alignment": "straddling (type I), with the lower conduction edge in CaAgAs and the higher valence edge in CaAgAs"}, "standard_errors": {}, "definitions": {"valence_offset_eV": "The film's valence edge less the substrate's.", "conduction_offset_eV": "The film's conduction edge less the substrate's.", "work_of_separation_J_per_m2": "The energy to part the interface into two relaxed slabs, with the film still strained.", "shortest_distance_across_A": "The shortest distance between an atom of the substrate and one of the film.", "interface_dipole_eV": "How far joining raises the film's levels against the substrate's, from where a common vacuum level puts them."}, "search": ["the learned potential PET-MAD, with D3's dispersion, relaxed 32 placings, and has a work of separation of 0.85 J/m² for this one", "CaAgAs(0001) is made neutral by a partly filled outer plane, and ends, before relaxing and in 2 cells of its face, in Ca₃As, Ag₆As₄ at 2.1 Å", "CaMg₂N₂ ends, before relaxing and in one cell of its face, in Mg, N at 0.6 Å, Ca at 2.2 Å"], "other_endings": [], "bonding": "shortest distance across 2.43 Å (N–Ca, the film's atom first); contacts within 1.17 times their covalent radii and 0.7 Å of both atoms' shortest: N–Ca 3.4 per nm² at 2.43–2.47 Å, Mg–As 3.4 per nm² at 2.83–2.85 Å, Mg–Ca 5.6 per nm² at 2.90–3.16 Å", "structure": {"cell_A": [[-3.59, 6.218, 0.0], [-10.771, -6.218, 0.0], [0.0, 0.0, 57.6]], "symbols": "Ca Ca As Ca Ag Ag Ag As As Ag Ag Ag As As Ca Ca Ca As Ca Ca Ca As Ag Ag Ag As As Ag Ag Ag As As Ca Ca Ca As Ca Ca Ca As Ag Ag Ag As As Ag Ag Ag As As Ca Ca Ca As Ca Ca Ca As Ag Ag Ag As As Ag Ag Ag As As Ca Ca Ca As Ca Ca Ca As Ag Ag Ag As As Ag Ag Ag As As Ca Ca Ca As Ca Ca Ca As Ag Ag Ag As As Ag Ag Ag As As Ca Ca Ca As Mg N Ca N Mg Mg N Ca N Mg Mg N Ca N Mg Mg N Ca N Mg Mg N Ca N Mg Mg N Ca N Mg Mg N Ca N Mg Mg N Ca N Mg Mg N Ca N Mg Mg N Ca N Mg Mg N Ca N Mg Mg N Ca N Mg Mg N Ca N Mg Mg N Ca N Mg Mg N Ca N Mg Mg N Ca N Mg Mg N Ca N Mg Mg N Ca N Mg Mg N Ca N Mg Mg N Ca N Mg Mg N Ca N Mg Mg N Ca N Mg Mg N Ca N Mg Mg N Ca N Mg", "substrate_atoms": 108, "positions_from_the_learned_potential_A": [[-1.37, 2.37, 7.28], [-5.15, 3.79, 7.27], [-14.3, -0.1, 6.86], [-11.47, 0.14, 7.27], [-13.47, -1.53, 9.14], [-1.81, -0.02, 9.19], [-6.3, 1.6, 9.34], [-3.62, -2.08, 9.15], [-3.62, 2.05, 9.07], [-6.24, -1.63, 9.25], [-9.01, 0.04, 9.34], [-9.85, -4.67, 9.19], [-10.74, -2.06, 9.07], [-7.16, -4.12, 9.15], [-1.51, 2.6, 11.26], [-4.17, -0.02, 11.25], [-5.08, 3.67, 11.29], [-0.01, 0.02, 11.29], [-8.67, 2.57, 11.29], [-11.42, 0.01, 11.29], [-8.68, -2.61, 11.25], [-7.16, -0.04, 11.21], [-13.46, -1.55, 13.39], [-1.79, 0.0, 13.39], [-6.28, 1.55, 13.39], [-7.18, 4.15, 13.39], [-3.59, 2.07, 13.39], [-6.28, -1.55, 13.39], [-8.97, 0.0, 13.39], [-9.87, -4.67, 13.39], [-10.77, -2.07, 13.39], [-7.18, -4.15, 13.39], [-1.49, 2.57, 15.52], [-4.21, 0.0, 15.52], [-5.08, 3.65, 15.52], [0.0, 0.0, 15.52], [-8.67, 2.57, 15.52], [-11.39, 0.0, 15.52], [-8.67, -2.57, 15.52], [-7.18, 0.0, 15.52], [-13.46, -1.55, 17.66], [-1.79, 0.0, 17.66], [-6.28, 1.55, 17.66], [-7.18, 4.15, 17.66], [-3.59, 2.07, 17.66], [-6.28, -1.55, 17.66], [-8.97, 0.0, 17.66], [-9.87, -4.67, 17.66], [-10.77, -2.07, 17.66], [-7.18, -4.15, 17.66], [-1.49, 2.57, 19.79], [-4.21, 0.0, 19.79], [-5.08, 3.65, 19.79], [0.0, 0.0, 19.79], [-8.67, 2.57, 19.79], [-11.39, 0.0, 19.79], [-8.67, -2.57, 19.79], [-7.18, 0.0, 19.79], [-13.46, -1.55, 21.92], [-1.79, 0.0, 21.92], [-6.28, 1.55, 21.92], [-7.18, 4.15, 21.92], [-3.59, 2.07, 21.92], [-6.28, -1.55, 21.92], [-8.97, 0.0, 21.92], [-9.87, -4.67, 21.92], [-10.77, -2.07, 21.92], [-7.18, -4.15, 21.92], [-1.49, 2.57, 24.05], [-4.21, 0.0, 24.05], [-5.08, 3.65, 24.05], [0.0, 0.0, 24.05], [-8.67, 2.57, 24.05], [-11.39, 0.0, 24.05], [-8.67, -2.57, 24.05], [-7.18, 0.0, 24.05], [-13.46, -1.55, 26.18], [-1.79, 0.0, 26.18], [-6.28, 1.55, 26.18], [-7.18, 4.15, 26.18], [-3.59, 2.07, 26.18], [-6.28, -1.55, 26.18], [-8.97, 0.0, 26.18], [-9.87, -4.67, 26.18], [-10.77, -2.07, 26.18], [-7.18, -4.15, 26.18], [-1.5, 2.59, 28.33], [-4.2, 0.03, 28.3], [-5.05, 3.63, 28.32], [-14.35, -0.01, 28.32], [-8.66, 2.57, 28.3], [-11.39, -0.03, 28.33], [-8.7, -2.58, 28.31], [-7.19, 0.01, 28.26], [-2.71, 4.69, 30.51], [-1.71, 0.04, 30.39], [-6.2, 1.59, 30.41], [-7.1, 4.16, 30.38], [-3.53, 2.15, 30.5], [-6.28, -1.54, 30.3], [-9.06, -0.07, 30.42], [-9.96, -4.71, 30.4], [-10.87, -2.1, 30.49], [-10.81, 2.01, 30.43], [-4.15, 0.04, 32.25], [-8.64, 2.6, 32.25], [-8.73, -2.62, 32.27], [-7.16, -0.05, 32.43], [-8.92, 3.05, 50.74], [-7.13, 2.01, 50.16], [-8.92, 0.98, 48.57], [-8.93, 3.05, 46.97], [-7.13, 2.01, 46.43], [-8.93, 3.05, 44.76], [-7.13, 2.01, 44.21], [-8.93, 0.98, 42.61], [-8.93, 3.05, 41.01], [-7.13, 2.01, 40.46], [-8.91, 3.07, 38.81], [-7.13, 2.05, 38.26], [-8.92, 1.0, 36.74], [-8.88, 2.94, 34.67], [-6.94, 1.82, 34.52], [-5.33, 3.05, 50.74], [-3.54, 2.01, 50.16], [-5.33, 0.98, 48.57], [-5.34, 3.05, 46.97], [-3.54, 2.01, 46.43], [-5.34, 3.05, 44.76], [-3.54, 2.01, 44.21], [-5.34, 0.98, 42.61], [-5.34, 3.05, 41.01], [-3.54, 2.01, 40.46], [-5.33, 3.06, 38.79], [-3.53, 2.0, 38.24], [-5.3, 0.97, 36.71], [-5.31, 3.07, 35.11], [-3.51, 2.15, 34.4], [-7.13, -0.06, 50.74], [-5.33, -1.1, 50.16], [-7.12, -2.13, 48.57], [-7.13, -0.06, 46.97], [-5.34, -1.1, 46.43], [-7.13, -0.06, 44.76], [-5.34, -1.1, 44.21], [-7.13, -2.13, 42.61], [-7.13, -0.06, 41.01], [-5.34, -1.1, 40.46], [-7.12, -0.04, 38.78], [-5.31, -1.11, 38.24], [-7.2, -2.09, 36.78], [-7.12, -0.07, 35.57], [-5.59, -1.14, 34.52], [-3.54, -0.06, 50.74], [-5.33, 5.12, 50.16], [-7.12, 4.09, 48.57], [-3.54, -0.06, 46.97], [-5.34, 5.12, 46.43], [-3.54, -0.06, 44.76], [-5.34, 5.12, 44.21], [-7.13, 4.09, 42.61], [-3.54, -0.06, 41.01], [-5.34, 5.12, 40.46], [-3.52, -0.07, 38.8], [-5.34, 5.12, 38.22], [-7.07, 4.05, 36.59], [-3.62, -0.06, 34.61], [-5.3, 5.1, 34.32], [-14.31, -0.06, 50.74], [-12.51, -1.1, 50.16], [-3.53, 4.09, 48.57], [-14.31, -0.06, 46.97], [-12.52, -1.1, 46.43], [-14.31, -0.06, 44.76], [-12.52, -1.1, 44.21], [-3.54, 4.09, 42.61], [-14.31, -0.06, 41.01], [-12.52, -1.1, 40.46], [-3.55, 6.15, 38.8], [-12.52, -1.09, 38.24], [-3.54, 4.1, 36.61], [-14.32, -0.05, 35.03], [-12.5, -1.09, 34.34], [-10.72, -0.06, 50.74], [-8.92, -1.1, 50.16], [-10.72, -2.13, 48.57], [-10.72, -0.06, 46.97], [-8.93, -1.1, 46.43], [-10.72, -0.06, 44.76], [-8.93, -1.1, 44.21], [-10.72, -2.13, 42.61], [-10.72, -0.06, 41.01], [-8.93, -1.1, 40.46], [-10.73, -0.07, 38.79], [-8.93, -1.11, 38.26], [-10.76, -2.12, 36.57], [-10.75, -0.05, 35.16], [-8.87, -0.83, 34.55], [-12.51, -3.17, 50.74], [-10.72, -4.21, 50.16], [-1.74, 0.98, 48.57], [-12.52, -3.17, 46.97], [-10.72, -4.21, 46.43], [-12.52, -3.17, 44.76], [-10.72, -4.21, 44.21], [-1.75, 0.98, 42.61], [-12.52, -3.17, 41.01], [-10.72, -4.21, 40.46], [-12.52, -3.17, 38.78], [-10.73, -4.22, 38.22], [-1.69, 1.01, 36.61], [-12.5, -3.15, 35.08], [-10.79, -4.23, 34.32], [-8.92, -3.17, 50.74], [-10.72, 2.01, 50.16], [-12.51, 0.98, 48.57], [-8.93, -3.17, 46.97], [-10.72, 2.01, 46.43], [-8.93, -3.17, 44.76], [-10.72, 2.01, 44.21], [-12.52, 0.98, 42.61], [-8.93, -3.17, 41.01], [-10.72, 2.01, 40.46], [-8.96, -3.18, 38.8], [-10.73, 2.03, 38.24], [-12.55, 0.89, 36.64], [-8.93, -3.08, 34.63], [-10.77, 1.93, 34.5]], "relaxed_positions_A": [[-1.37, 2.37, 7.28], [-5.15, 3.79, 7.27], [-14.3, -0.1, 6.86], [-11.47, 0.14, 7.27], [-13.47, -1.53, 9.14], [-1.81, -0.02, 9.19], [-6.3, 1.6, 9.34], [-3.62, -2.08, 9.15], [-3.62, 2.05, 9.07], [-6.24, -1.63, 9.25], [-9.01, 0.04, 9.34], [-9.85, -4.67, 9.19], [-10.74, -2.06, 9.07], [-7.16, -4.12, 9.15], [-1.51, 2.6, 11.26], [-4.17, -0.02, 11.25], [-5.08, 3.67, 11.29], [-0.01, 0.02, 11.29], [-8.67, 2.57, 11.29], [-11.42, 0.01, 11.29], [-8.68, -2.61, 11.25], [-7.16, -0.04, 11.21], [-13.46, -1.55, 13.39], [-1.79, 0.0, 13.39], [-6.28, 1.55, 13.39], [-7.18, 4.15, 13.39], [-3.59, 2.07, 13.39], [-6.28, -1.55, 13.39], [-8.97, 0.0, 13.39], [-9.87, -4.67, 13.39], [-10.77, -2.07, 13.39], [-7.18, -4.15, 13.39], [-1.49, 2.57, 15.52], [-4.21, 0.0, 15.52], [-5.08, 3.65, 15.52], [0.0, 0.0, 15.52], [-8.67, 2.57, 15.52], [-11.39, 0.0, 15.52], [-8.67, -2.57, 15.52], [-7.18, 0.0, 15.52], [-13.46, -1.55, 17.66], [-1.79, 0.0, 17.66], [-6.28, 1.55, 17.66], [-7.18, 4.15, 17.66], [-3.59, 2.07, 17.66], [-6.28, -1.55, 17.66], [-8.97, 0.0, 17.66], [-9.87, -4.67, 17.66], [-10.77, -2.07, 17.66], [-7.18, -4.15, 17.66], [-1.49, 2.57, 19.79], [-4.21, 0.0, 19.79], [-5.08, 3.65, 19.79], [0.0, 0.0, 19.79], [-8.67, 2.57, 19.79], [-11.39, 0.0, 19.79], [-8.67, -2.57, 19.79], [-7.18, 0.0, 19.79], [-13.46, -1.55, 21.92], [-1.79, 0.0, 21.92], [-6.28, 1.55, 21.92], [-7.18, 4.15, 21.92], [-3.59, 2.07, 21.92], [-6.28, -1.55, 21.92], [-8.97, 0.0, 21.92], [-9.87, -4.67, 21.92], [-10.77, -2.07, 21.92], [-7.18, -4.15, 21.92], [-1.49, 2.57, 24.05], [-4.21, 0.0, 24.05], [-5.08, 3.65, 24.05], [0.0, 0.0, 24.05], [-8.67, 2.57, 24.05], [-11.39, 0.0, 24.05], [-8.67, -2.57, 24.05], [-7.18, 0.0, 24.05], [-13.46, -1.55, 26.18], [-1.79, 0.0, 26.18], [-6.28, 1.55, 26.18], [-7.18, 4.15, 26.18], [-3.59, 2.07, 26.18], [-6.28, -1.55, 26.18], [-8.97, 0.0, 26.18], [-9.87, -4.67, 26.18], [-10.77, -2.07, 26.18], [-7.18, -4.15, 26.18], [-1.49, 2.58, 28.31], [-4.22, 0.02, 28.3], [-5.05, 3.63, 28.32], [-14.34, -0.02, 28.32], [-8.66, 2.56, 28.3], [-11.38, -0.03, 28.33], [-8.67, -2.56, 28.3], [-7.19, 0.02, 28.27], [-2.68, 4.66, 30.38], [-1.78, 0.06, 30.28], [-6.18, 1.61, 30.39], [-7.12, 4.16, 30.39], [-3.53, 2.15, 30.51], [-6.28, -1.56, 30.3], [-9.07, -0.06, 30.4], [-9.92, -4.66, 30.29], [-10.85, -2.1, 30.47], [-10.79, 2.02, 30.45], [-4.15, 0.03, 32.26], [-8.63, 2.59, 32.26], [-8.72, -2.62, 32.28], [-7.16, -0.04, 32.41], [-8.93, 3.05, 50.77], [-7.13, 2.01, 50.2], [-8.93, 0.98, 48.61], [-8.93, 3.05, 47.0], [-7.14, 2.01, 46.46], [-8.93, 3.05, 44.8], [-7.14, 2.02, 44.25], [-8.93, 0.98, 42.64], [-8.93, 3.05, 41.04], [-7.14, 2.02, 40.49], [-8.91, 3.07, 38.84], [-7.14, 2.05, 38.28], [-8.93, 1.0, 36.76], [-8.9, 2.95, 34.7], [-6.95, 1.8, 34.54], [-5.34, 3.05, 50.77], [-3.54, 2.01, 50.2], [-5.34, 0.98, 48.61], [-5.34, 3.05, 47.0], [-3.55, 2.01, 46.46], [-5.34, 3.05, 44.8], [-3.55, 2.02, 44.25], [-5.34, 0.98, 42.64], [-5.34, 3.05, 41.04], [-3.55, 2.02, 40.49], [-5.34, 3.06, 38.81], [-3.54, 2.0, 38.27], [-5.31, 0.97, 36.73], [-5.31, 3.06, 35.15], [-3.52, 2.16, 34.41], [-7.14, -0.06, 50.77], [-5.34, -1.1, 50.2], [-7.13, -2.13, 48.61], [-7.14, -0.06, 47.0], [-5.34, -1.09, 46.46], [-7.14, -0.06, 44.8], [-5.34, -1.09, 44.25], [-7.14, -2.13, 42.64], [-7.14, -0.06, 41.04], [-5.34, -1.09, 40.49], [-7.13, -0.04, 38.79], [-5.32, -1.1, 38.27], [-7.2, -2.09, 36.79], [-7.13, -0.07, 35.6], [-5.61, -1.13, 34.52], [-3.54, -0.06, 50.77], [-5.34, 5.12, 50.2], [-7.13, 4.09, 48.61], [-3.55, -0.06, 47.0], [-5.34, 5.12, 46.46], [-3.55, -0.06, 44.8], [-5.34, 5.12, 44.25], [-7.14, 4.09, 42.64], [-3.55, -0.06, 41.04], [-5.34, 5.12, 40.49], [-3.53, -0.07, 38.82], [-5.34, 5.13, 38.24], [-7.09, 4.05, 36.59], [-3.62, -0.05, 34.63], [-5.3, 5.09, 34.36], [-14.32, -0.06, 50.77], [-12.52, -1.1, 50.2], [-3.54, 4.09, 48.61], [-14.32, -0.06, 47.0], [-12.52, -1.09, 46.46], [-14.32, -0.06, 44.8], [-12.52, -1.09, 44.25], [-3.55, 4.09, 42.64], [-14.32, -0.06, 41.04], [-12.52, -1.09, 40.49], [-3.56, 6.15, 38.82], [-12.53, -1.09, 38.26], [-3.55, 4.1, 36.64], [-14.32, -0.05, 35.05], [-12.5, -1.09, 34.39], [-10.73, -0.06, 50.77], [-8.93, -1.1, 50.2], [-10.72, -2.13, 48.61], [-10.73, -0.06, 47.0], [-8.93, -1.09, 46.46], [-10.73, -0.06, 44.8], [-8.93, -1.09, 44.25], [-10.73, -2.13, 42.64], [-10.73, -0.06, 41.04], [-8.93, -1.09, 40.49], [-10.74, -0.07, 38.82], [-8.94, -1.11, 38.29], [-10.76, -2.11, 36.59], [-10.75, -0.05, 35.2], [-8.86, -0.83, 34.56], [-12.52, -3.17, 50.77], [-10.72, -4.21, 50.2], [-1.75, 0.98, 48.61], [-12.52, -3.17, 47.0], [-10.73, -4.2, 46.46], [-12.52, -3.17, 44.8], [-10.73, -4.2, 44.25], [-1.75, 0.98, 42.64], [-12.52, -3.17, 41.04], [-10.73, -4.2, 40.49], [-12.52, -3.16, 38.8], [-10.73, -4.22, 38.24], [-1.71, 1.01, 36.62], [-12.51, -3.15, 35.12], [-10.8, -4.22, 34.36], [-8.93, -3.17, 50.77], [-10.72, 2.01, 50.2], [-12.52, 0.98, 48.61], [-8.93, -3.17, 47.0], [-10.73, 2.01, 46.46], [-8.93, -3.17, 44.8], [-10.73, 2.02, 44.25], [-12.52, 0.98, 42.64], [-8.93, -3.17, 41.04], [-10.73, 2.02, 40.49], [-8.96, -3.18, 38.83], [-10.73, 2.03, 38.27], [-12.55, 0.9, 36.66], [-8.94, -3.09, 34.65], [-10.77, 1.92, 34.5]], "largest_force_eV_per_A": 0.042}, "notes_on_the_results": {"warnings": ["CaAgAs's bare levels, and so the dipole, are those of its partly filled plane, and may be far from a real surface's. So may the line-up, where the crystals hardly bond.", "The comparison with measurements had no search of the whole zone, and took every spin–orbit shift from r²SCAN, so it doesn't test how the edges of CaAgAs are found here."]}, "run_times": ["structure search with the learned potential PET-MAD and D3 (228 atoms): 336 s on 16 vCPUs (AMD EPYC).", "r²SCAN+rVV10 potentials and edges of a bulk crystal in our DFT code, 2 runs (5 to 9 atoms): 5 to 6 s each on 16 vCPUs (AMD EPYC).", "HSE06 band edges of a bulk crystal in our DFT code, 2 runs (5 to 9 atoms): 5 to 12 s each on 16 vCPUs (AMD EPYC).", "r²SCAN+rVV10 relaxation of a slab in our DFT code, 3 runs (108 to 228 atoms): 89 to 1,412 s each on 16 vCPUs (Intel Xeon).", "r²SCAN+rVV10 single point of a slab in our DFT code, 3 runs (108 to 228 atoms): 246 to 990 s each on 16 vCPUs (Intel Xeon).", "HSE06 band edges of CaAgAs, at listed points and over the zone, in our DFT code (9 atoms): 65 s on 16 vCPUs (Intel Xeon).", "HSE06 band edges of CaAgAs over the zone, without and with spin–orbit coupling, each started from r²SCAN, in our DFT code (9 atoms): 1,268 s on 16 vCPUs (Intel Xeon).", "HSE06 band edges of CaMg₂N₂, at listed points and over the zone, in our DFT code (5 atoms): 10 s on 16 vCPUs (AMD EPYC)."]}